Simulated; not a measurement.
{"series": "Adsorption of Si2Cl6 on H-ended Si", "what_changes": "the face", "about": "These values are gathered from the members' own records, and the series may have further members that aren't given here. A pair of members is compared in the methods that have both. The methods disagree on it if two put it in opposite orders, each by more than any stated margin, and it's otherwise too close to tell if one is within that margin. Signs are counted likewise. A percentage is null where the mean size is within the margin. Agreement between methods doesn't show that they're right.", "quantities": [{"quantity": "adsorption energy, in eV", "methods_and_checks": ["Plane-wave PAW DFT, with one adsorbate in a periodic slab's cell. A learned potential proposed the poses, r²SCAN+rVV10 relaxed the best, and the other functionals took its lowest structure, which they relaxed again on metals and left as it was elsewhere, so another form may be lower in them. Each value is for the lowest structure found in which the adsorbate stays whole, counted from the clean slab and the free adsorbate, and is negative for binding. A member that reacted in every start, or in effect in its lowest structure, is missing. Reactions weren't searched for and no barrier was calculated, so a member with no remark on a lower product may be only metastable too. Members can also differ in their cell, as each one's coverage shows, and unlike surfaces in their slab's thickness and in how fully they're ended."], "members": [{"member": "Si(100)-(2×1), with one H on each dimer atom", "note": "0.8 per nm²; no bond to the surface; its class is unchecked against measurements", "r²SCAN+rVV10": -0.47, "rev-vdW-DF2": -0.46, "RPBE-D3": -0.43, "HSE06-D3": -0.7, "ωB97M-V": -0.64}, {"member": "Si(110), with one H on each top Si atom", "note": "0.8 per nm²; no bond to the surface; its class is unchecked against measurements", "r²SCAN+rVV10": -0.37, "rev-vdW-DF2": -0.38, "RPBE-D3": -0.37, "HSE06-D3": -0.55, "ωB97M-V": -0.48}, {"member": "Si(111), with one H on each top Si atom", "note": "0.9 per nm²; no bond to the surface; its class is unchecked against measurements", "r²SCAN+rVV10": -0.31, "rev-vdW-DF2": -0.34, "RPBE-D3": -0.35, "HSE06-D3": -0.49, "ωB97M-V": -0.41}], "agreement": {"margin": 0.05, "all methods": {"on_each_member's_sign": {"agree": 3, "disagree": 0}, "on_each_pair's_order": {"agree": 2, "disagree": 0, "too_close_to_tell": 1}}, "rev-vdW-DF2 against r²SCAN+rVV10": {"on_each_member's_sign": {"agree": 3, "disagree": 0}, "on_each_pair's_order": {"agree": 2, "disagree": 0, "too_close_to_tell": 1}, "mean_difference": -0.01, "mean_absolute_difference_as_percent_of_the_mean_size": 4.3, "mean_absolute_difference_in_changes_between_members_as_percent_of_their_mean_size": 25.0}, "RPBE-D3 against r²SCAN+rVV10": {"on_each_member's_sign": {"agree": 3, "disagree": 0}, "on_each_pair's_order": {"agree": 2, "disagree": 0, "too_close_to_tell": 1}, "mean_difference": 0.0, "mean_absolute_difference_as_percent_of_the_mean_size": 7.0, "mean_absolute_difference_in_changes_between_members_as_percent_of_their_mean_size": 50.0}, "HSE06-D3 against r²SCAN+rVV10": {"on_each_member's_sign": {"agree": 3, "disagree": 0}, "on_each_pair's_order": {"agree": 3, "disagree": 0}, "mean_difference": -0.197, "mean_absolute_difference_as_percent_of_the_mean_size": 51.3, "mean_absolute_difference_in_changes_between_members_as_percent_of_their_mean_size": 31.2}, "ωB97M-V against r²SCAN+rVV10": {"on_each_member's_sign": {"agree": 3, "disagree": 0}, "on_each_pair's_order": {"agree": 3, "disagree": 0}, "mean_difference": -0.127, "mean_absolute_difference_as_percent_of_the_mean_size": 33.0, "mean_absolute_difference_in_changes_between_members_as_percent_of_their_mean_size": 43.8}}}]}